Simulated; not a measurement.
{"formula": "Y5CuGa4", "space_group": "P4/mmm", "property": "orbital make-up of the electronic states", "method": {"name": "r²SCAN, with Löwdin's projections of the states", "program": "our DFT code", "known_error": "In our tests on 61 crystals, our DFT code and VASP agreed within 0.05 eV on a centre and 1 point on a share nine times in ten, but another choice of orbitals often changes a share by 10 to 60% of itself, and typically moves a centre by 0.1 eV, or by 0.3 for an early metal's d and 0.7 for a metal's p."}, "notes": ["Our DFT code projects the states on free atoms' orbitals, made orthogonal by Löwdin's method, and our own script averages over energy, so counts and shares are approximate.", "A shell's centre is the mean energy of the middle 80% of its filled states, over all its element's atoms, and its marks are the means around their 10% and 90% points. Its count includes its share of the bonds, so a formally empty shell has one too.", "Energies are from the Fermi level, and states are counted down to −12 eV, or −17 for Y 4d, Ga 4s and Ga 4p. A shell may have gaps between its marks, so its centre is a mean and needn't be a level. Weight in a distant band can pull a mark far out, and the centre too.", "Densities of states are of both spins, and are converged to about 5%, except beside narrow peaks and in dips. Those at the Fermi level are averaged over about 0.1 eV, so beside a steep edge they take in its tail.", "The rest of the states lies in shells that aren't named, such as most elements' outer s, or in no orbital, as between the atoms. Most metals' empty p shells aren't projected on, so their neighbours' counts and shares take in part of that weight.", "The d shell of Y is wide enough to take in part of the neighbours' states, so its weight in the filled states and at the Fermi level can be too high."], "structure": {"cell": {"a": 3.535, "c": 17.887}, "sites": [["Y", "1a", 0, 0, 0], ["Y", "2g", 0, 0, 0.2022], ["Y", "2g", 0, 0, 0.4049], ["Cu", "1d", 0.5, 0.5, 0.5], ["Ga", "2h", 0.5, 0.5, 0.1007], ["Ga", "2h", 0.5, 0.5, 0.3043]], "relaxed_in": "r²SCAN", "starting_structure": "a guess, made by putting other elements into a known structure and scaling its cell"}, "values": {"filled_shells": {"Y 4d": {"electrons_per_atom": 2.1, "centre_eV": -2.19, "lower_mark_eV": -6.0, "upper_mark_eV": -0.3}, "Cu 3d": {"electrons_per_atom": 9.7, "centre_eV": -3.08, "lower_mark_eV": -3.4, "upper_mark_eV": -2.6}, "Ga 4s": {"electrons_per_atom": 1.2, "centre_eV": -6.5, "lower_mark_eV": -7.8, "upper_mark_eV": -3.7}, "Ga 4p": {"electrons_per_atom": 2.2, "centre_eV": -2.13, "lower_mark_eV": -5.0, "upper_mark_eV": -0.6}}, "states_at_the_fermi_level_per_eV_per_atom": 0.59, "mean_states_per_eV_per_atom_in_ranges_from_the_fermi_level": {"−1.5 to 0 eV": 0.55, "−0.3 to 0 eV": 0.49, "0 to 0.3 eV": 0.57, "0 to 1.5 eV": 0.85}, "shares_at_the_fermi_level_percent": {"Y 4d": 65, "Ga 4p": 20, "Cu 3d": 4, "Ga 4s": 3, "the rest": 7}, "states_at_the_fermi_level_per_eV_per_atom_of_its_element": {"Y 4d": 0.77, "Cu 3d": 0.24, "Ga 4s": 0.045, "Ga 4p": 0.3}}, "ground_state": {"method": "r²SCAN", "program": "our DFT code", "energy_above_hull_meV_per_atom": 99, "magnetic_order": "none"}, "notes_on_the_results": {"notes": ["Within 1.5 eV of the Fermi level the density of states, per eV and atom and averaged over about 0.1 eV, is highest (1.41) at +1.10 eV. Within 1.5 eV of the Fermi level it is lowest (0.47) at −0.15 eV."]}, "run_times": {"this_property": ["Our DFT code, r²SCAN single point with density of states (10 atoms, 300 k-points, 1,444-point k-mesh for the density of states): 19 s on 16 vCPUs (AMD EPYC)."]}}